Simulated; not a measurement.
{"series": "Sc at the Σ5 (210)[001] symmetric tilt boundary of fcc metals", "what_changes": "the host", "about": "These values are gathered from the members' own records, and the series may have further members that aren't given here. A pair of members is compared in the methods that have both. The methods disagree on it if two put it in opposite orders, each by more than any stated margin, and it's otherwise too close to tell if one is within that margin. Signs are counted likewise. A percentage is null where the mean size is within the margin. Agreement between methods doesn't show that they're right.", "quantities": [{"quantity": "segregation energy, in eV: the guest's lowest form at the boundary less its lowest in the bulk, so negative where it's bound", "methods_and_checks": ["r²SCAN relaxations, from a learned potential's search, with the other methods as single points on those structures, scaled to their own lattices. They're at 0 K, with one guest in a small periodic cell. In our tests on 14 cases in metals, twice the area moved the lowest segregation energy by 0.04 eV on average (6% of the mean size, and at most 0.20 eV), and the change in the work of separation by 0.05 eV on average (5% of the mean size, and at most 0.39 eV). Harder searches on other potentials found a form over 0.05 eV lower, in the bulk or at the boundary, in none of 40 random cases, and on the faces in 1 of 40. This sort missed its lab check, of segregation energies in metals. Differences between guests' enthalpies in one metal were off by 0.43 eV, or 139% of their measured size. The median of three of our higher-energy boundaries stood for a polycrystal. Ours is the lowest site's energy at 0 K, while a measurement is made hot, and averages over many sites."], "members": [{"member": "Cu", "r²SCAN": -0.89, "PBEsol": -0.87, "RPBE": -0.74}, {"member": "Rh", "r²SCAN": -0.55, "PBEsol": -0.63, "RPBE": -0.56}, {"member": "Ir", "r²SCAN": -0.77, "PBEsol": -0.81, "RPBE": -0.8}], "agreement": {"margin": 0.05, "all methods": {"on_each_member's_sign": {"agree": 3, "disagree": 0}, "on_each_pair's_order": {"agree": 2, "disagree": 1}}, "PBEsol against r²SCAN": {"on_each_member's_sign": {"agree": 3, "disagree": 0}, "on_each_pair's_order": {"agree": 3, "disagree": 0}, "mean_difference": -0.0333, "mean_absolute_difference_as_percent_of_the_mean_size": 6.3, "mean_absolute_difference_in_changes_between_members_as_percent_of_their_mean_size": 29.4}, "RPBE against r²SCAN": {"on_each_member's_sign": {"agree": 3, "disagree": 0}, "on_each_pair's_order": {"agree": 2, "disagree": 1}, "mean_difference": 0.0367, "mean_absolute_difference_as_percent_of_the_mean_size": 8.6, "mean_absolute_difference_in_changes_between_members_as_percent_of_their_mean_size": 52.9}}}, {"quantity": "change in the ideal work of separation, in eV for each guest, when the boundary is parted into two free faces, with the guest in its lowest form on or just under either face", "methods_and_checks": ["r²SCAN relaxations, from a learned potential's search, with the other methods as single points on those structures, scaled to their own lattices. They're at 0 K, with one guest in a small periodic cell. In our tests on 14 cases in metals, twice the area moved the lowest segregation energy by 0.04 eV on average (6% of the mean size, and at most 0.20 eV), and the change in the work of separation by 0.05 eV on average (5% of the mean size, and at most 0.39 eV). Harder searches on other potentials found a form over 0.05 eV lower, in the bulk or at the boundary, in none of 40 random cases, and on the faces in 1 of 40. This sort passed its lab check, of the sign of a guest's effect on cohesion in metals. Most of those measurements are loose, and the size of the change is unchecked."], "members": [{"member": "Cu", "r²SCAN": 0.19, "PBEsol": 0.17, "RPBE": 0.48}, {"member": "Rh", "note": "In r²SCAN, on the faces, the cell without the guest is magnetic, which may be an artefact.", "r²SCAN": -0.31, "PBEsol": -0.48, "RPBE": -0.13}, {"member": "Ir", "note": "So its faces are metastable, and the value of a guest that disturbs them is unsure by up to about 0.5 eV.", "r²SCAN": -0.65, "PBEsol": -0.79, "RPBE": -0.47}], "agreement": {"margin": 0.05, "all methods": {"on_each_member's_sign": {"agree": 3, "disagree": 0}, "on_each_pair's_order": {"agree": 3, "disagree": 0}}, "PBEsol against r²SCAN": {"on_each_member's_sign": {"agree": 3, "disagree": 0}, "on_each_pair's_order": {"agree": 3, "disagree": 0}, "mean_difference": -0.11, "mean_absolute_difference_as_percent_of_the_mean_size": 28.7, "mean_absolute_difference_in_changes_between_members_as_percent_of_their_mean_size": 17.9}, "RPBE against r²SCAN": {"on_each_member's_sign": {"agree": 3, "disagree": 0}, "on_each_pair's_order": {"agree": 3, "disagree": 0}, "mean_difference": 0.217, "mean_absolute_difference_as_percent_of_the_mean_size": 56.5, "mean_absolute_difference_in_changes_between_members_as_percent_of_their_mean_size": 13.1}}}]}